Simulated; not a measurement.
{"material": "P6₃mc BeO(11-20) on P6₃mc CdSe(10-10)", "family": "junctions of semiconductors and insulators", "design": {"substrate": "CdSe", "film": "BeO", "fit": 1}, "method": "One abrupt interface between two stoichiometric slabs in vacuum, at 0 K, with the film strained to the substrate. Indices are on the axes of each space group's standard setting. Each crystal was relaxed beforehand in r²SCAN+rVV10 in VASP. The learned potential PET-MAD ranked its faces and endings, and with D3 chose the arrangement, and but for magnetic metals and some other magnets set the film's thinning and inner displacements and each slab's far face, which DFT holds as they are. r²SCAN+rVV10 in our DFT code (PAW, 480 eV, dipole correction) relaxed up to 6 Å on each side of the interface, and the same atoms of each slab alone, for up to three pairs of endings. The values are those of the pair with the highest work of separation less the cost of its two cuts, which is the potential's less what the bare slabs gain in DFT. Band edges are those of the unstrained bulk crystals in HSE06, plus any spin–orbit shift from r²SCAN in VASP, lined up by the atoms' potentials in each slab's middle, and followed to the interface along any field there.", "check_against_measurements": {"summary": "The valence offsets were compared with published measurements on 103 pairs, whatever face was measured, and the conduction offsets on 40, many of them derived from measured gaps. They were 0.91 and 0.93 eV off (root mean square). Half of the valence offsets were within 0.38 eV, but 19 missed by over 1 eV, and the worst by 3.9 eV. Sorted afterwards, those with a face that is said to be made neutral by a partly filled plane, or with a warning of a field, did no better than predicting no change, and those with a gap of over 6 eV were about 1.2 eV off. The work and the dipole are unchecked. About a fifth of the library was added after this comparison: most of its magnets, ordered alloys and semimetals, every crystal of over 24 atoms, and those with Pr, Nd or a noble gas.", "properties": {"valence offset": {"bar": "missed, with a mean error in a change of 0.92 eV, against a bar of 0.35 and 1.76 for predicting no change", "least_change_taken_as_resolved": "0.95 eV"}, "conduction offset": {"bar": "missed, with a mean error in a change of 0.70 eV, against a bar of 0.35 and 1.42 for predicting no change", "least_change_taken_as_resolved": "0.95 eV"}}}, "warnings": ["Nothing tests how far the two crystals would react in time, or whether this interface could be grown. Other faces, endings or oxygen contents can give very different values."], "substrate": {"formula": "CdSe", "space_group": "P6_3mc", "lattice_lengths_A": [4.328, 4.328, 7.049], "face": "(10-10)", "cells_in_the_ending": 1, "outer_planes_before_relaxing": "CdSe, CdSe at 1.2 Å", "on_the_relaxed_bare_face": "each element's outermost atom lies at a depth of 0.0 Å for Se and 0.8 Å for Cd", "hse06_gap_eV": 1.46, "r2scan_rvv10_gap_without_spin_orbit_coupling_eV": 1.08, "spin_orbit_coupling_included": true, "bare_ionisation_energy_eV": 6.23, "bare_electron_affinity_eV": 4.77}, "film": {"formula": "BeO", "space_group": "P6_3mc", "lattice_lengths_A": [2.689, 2.689, 4.366], "face": "(11-20)", "cells_in_the_ending": 1, "outer_planes_before_relaxing": "Be₂O₂, Be₂O₂ at 1.3 Å, Be₂O₂ at 2.7 Å", "on_the_relaxed_bare_face": "each element's outermost atom lies at a depth of 0.0 Å for O and 0.2 Å for Be", "note": "The lattice lengths are the unstrained crystal's, and the bare levels the strained film's.", "hse06_gap_eV": 9.59, "r2scan_rvv10_gap_without_spin_orbit_coupling_eV": 8.51, "spin_orbit_coupling_included": false, "bare_ionisation_energy_eV": 8.54, "bare_electron_affinity_eV": -1.05}, "fit": "3 cells of BeO(11-20) on 2 of CdSe(10-10), with [0001] along [1-210], in 61.0 Å² and 192 atoms; the film is strained by +0.9% and −0.9% in the plane and +0.0% along its normal", "values": {"valence_offset_eV": -2.71, "conduction_offset_eV": 5.43, "work_of_separation_J_per_m2": 0.27, "shortest_distance_across_A": 2.4, "interface_dipole_eV": -0.39, "alignment": "straddling (type I), with the lower conduction edge in CdSe and the higher valence edge in CdSe"}, "standard_errors": {}, "definitions": {"valence_offset_eV": "The film's valence edge less the substrate's.", "conduction_offset_eV": "The film's conduction edge less the substrate's.", "work_of_separation_J_per_m2": "The energy to part the interface into two relaxed slabs, with the film still strained.", "shortest_distance_across_A": "The shortest distance between an atom of the substrate and one of the film.", "interface_dipole_eV": "How far joining raises the film's levels against the substrate's, from where a common vacuum level puts them."}, "search": ["the learned potential PET-MAD, with D3's dispersion, relaxed 32 placings, and has a work of separation of 0.34 J/m² for this one", "CdSe ends, before relaxing and in one cell of its face, in CdSe, CdSe at 1.2 Å", "BeO ends, before relaxing and in one cell of its face, in Be₂O₂, Be₂O₂ at 1.3 Å, Be₂O₂ at 2.7 Å"], "other_endings": [], "bonding": "shortest distance across 2.40 Å (Be–Se, the film's atom first); contacts within 1.17 times their covalent radii and 0.7 Å of both atoms' shortest: Be–Se 1.6 per nm² at 2.40 Å", "structure": {"cell_A": [[4.328, 0.0, 0.0], [0.0, 14.097, 0.0], [0.0, 0.0, 50.4]], "symbols": "Cd Se Cd Se Cd Se Cd Se Cd Se Cd Se Cd Se Cd Se Cd Se Cd Se Cd Se Cd Se Cd Se Cd Se Cd Se Cd Se Cd Se Cd Se Cd Se Cd Se Cd Se Cd Se Cd Se Cd Se Be Be O O Be Be O O Be Be O O Be Be O O Be Be O O Be Be O O Be Be O O Be Be O O Be Be O O Be Be O O Be Be O O Be Be O O Be Be O O Be Be O O Be Be O O Be Be O O Be Be O O Be Be O O Be Be O O Be Be O O Be Be O O Be Be O O Be Be O O Be Be O O Be Be O O Be Be O O Be Be O O Be Be O O Be Be O O Be Be O O Be Be O O Be Be O O Be Be O O Be Be O O Be Be O O Be Be O O", "substrate_atoms": 48, "positions_from_the_learned_potential_A": [[2.17, 6.54, 7.5], [2.16, 4.15, 6.67], [0.0, 3.52, 8.02], [0.0, 0.8, 8.14], [0.0, 7.0, 10.66], [4.33, 4.35, 10.57], [2.16, 3.52, 11.85], [2.16, 0.87, 11.85], [2.16, 7.05, 14.35], [2.16, 4.39, 14.35], [0.0, 3.52, 15.6], [0.0, 0.87, 15.6], [4.33, 7.05, 18.09], [4.33, 4.39, 18.09], [2.16, 3.52, 19.34], [2.16, 0.87, 19.34], [2.16, 7.05, 21.84], [2.16, 4.39, 21.84], [0.0, 3.51, 23.11], [0.03, 0.87, 23.06], [3.94, 7.14, 25.52], [0.32, 4.52, 25.53], [2.54, 3.49, 26.62], [2.64, 0.94, 26.7], [2.17, 13.58, 7.5], [2.16, 11.2, 6.67], [0.0, 10.57, 8.02], [0.0, 7.85, 8.14], [0.0, 14.05, 10.66], [4.33, 11.4, 10.57], [2.16, 10.57, 11.85], [2.16, 7.92, 11.85], [2.16, 14.1, 14.35], [2.16, 11.44, 14.35], [0.0, 10.57, 15.6], [0.0, 7.92, 15.6], [4.33, 14.1, 18.09], [4.33, 11.44, 18.09], [2.16, 10.57, 19.34], [2.16, 7.92, 19.34], [2.16, 14.1, 21.84], [2.16, 11.44, 21.84], [4.32, 10.64, 23.15], [4.29, 7.98, 23.03], [0.47, 0.1, 25.57], [4.03, 11.55, 25.64], [1.78, 10.32, 26.55], [1.74, 7.76, 26.82], [0.53, 10.94, 43.55], [2.7, 7.47, 43.55], [3.36, 10.8, 43.73], [1.2, 7.62, 43.73], [0.64, 8.44, 42.47], [2.81, 9.97, 42.47], [3.33, 8.42, 42.44], [1.17, 9.99, 42.44], [0.63, 10.78, 41.06], [2.8, 7.63, 41.07], [3.33, 10.77, 41.08], [1.16, 7.64, 41.08], [0.64, 8.42, 39.74], [2.8, 9.99, 39.75], [3.33, 8.42, 39.75], [1.16, 9.99, 39.75], [0.64, 10.77, 38.4], [2.8, 7.64, 38.4], [3.33, 10.77, 38.4], [1.16, 7.64, 38.4], [0.64, 8.42, 37.06], [2.8, 9.99, 37.06], [3.33, 8.42, 37.06], [1.16, 9.99, 37.06], [0.64, 10.77, 35.71], [2.8, 7.64, 35.71], [3.33, 10.77, 35.71], [1.16, 7.64, 35.71], [0.64, 8.42, 34.37], [2.8, 9.99, 34.37], [3.33, 8.42, 34.37], [1.16, 9.99, 34.37], [0.65, 10.77, 33.03], [2.81, 7.64, 33.03], [3.34, 10.78, 33.04], [1.18, 7.63, 33.02], [0.66, 8.43, 31.69], [2.83, 9.98, 31.74], [3.36, 8.42, 31.7], [1.19, 9.98, 31.69], [0.67, 10.79, 30.33], [2.87, 7.65, 30.32], [3.37, 10.78, 30.39], [1.23, 7.64, 30.31], [0.68, 8.54, 29.07], [2.78, 9.83, 29.32], [3.48, 8.5, 29.1], [1.29, 10.01, 29.01], [0.53, 6.24, 43.55], [2.7, 2.77, 43.55], [3.36, 6.1, 43.73], [1.2, 2.92, 43.73], [0.64, 3.74, 42.47], [2.81, 5.27, 42.47], [3.33, 3.72, 42.44], [1.17, 5.29, 42.44], [0.63, 6.08, 41.06], [2.8, 2.94, 41.07], [3.33, 6.07, 41.08], [1.16, 2.94, 41.08], [0.64, 3.72, 39.74], [2.8, 5.29, 39.75], [3.33, 3.73, 39.75], [1.16, 5.29, 39.75], [0.64, 6.07, 38.4], [2.8, 2.94, 38.4], [3.33, 6.07, 38.4], [1.16, 2.94, 38.4], [0.64, 3.72, 37.06], [2.8, 5.29, 37.06], [3.33, 3.73, 37.06], [1.16, 5.29, 37.06], [0.64, 6.07, 35.71], [2.8, 2.94, 35.71], [3.33, 6.07, 35.71], [1.16, 2.94, 35.71], [0.64, 3.72, 34.37], [2.8, 5.29, 34.37], [3.33, 3.73, 34.37], [1.16, 5.29, 34.37], [0.64, 6.08, 33.03], [2.8, 2.93, 33.02], [3.33, 6.07, 33.02], [1.16, 2.94, 33.02], [0.63, 3.73, 31.71], [2.8, 5.28, 31.71], [3.32, 3.72, 31.65], [1.17, 5.29, 31.68], [0.66, 6.11, 30.31], [2.77, 2.89, 30.28], [3.35, 6.08, 30.33], [1.13, 2.93, 30.31], [0.5, 3.9, 29.25], [2.68, 5.16, 29.26], [3.32, 3.77, 28.96], [1.19, 5.25, 29.04], [0.53, 1.55, 43.55], [2.7, 12.17, 43.55], [3.36, 1.4, 43.73], [1.2, 12.31, 43.73], [0.64, 13.14, 42.47], [2.81, 0.57, 42.47], [3.33, 13.12, 42.44], [1.17, 0.59, 42.44], [0.63, 1.38, 41.06], [2.8, 12.33, 41.07], [3.33, 1.37, 41.08], [1.16, 12.34, 41.08], [0.64, 13.12, 39.74], [2.8, 0.59, 39.75], [3.33, 13.12, 39.75], [1.16, 0.59, 39.75], [0.64, 1.38, 38.4], [2.8, 12.34, 38.4], [3.33, 1.38, 38.4], [1.16, 12.34, 38.4], [0.64, 13.12, 37.06], [2.8, 0.59, 37.06], [3.33, 13.12, 37.06], [1.16, 0.59, 37.06], [0.64, 1.38, 35.71], [2.8, 12.34, 35.71], [3.33, 1.38, 35.71], [1.16, 12.34, 35.71], [0.64, 13.12, 34.37], [2.8, 0.59, 34.37], [3.33, 13.12, 34.37], [1.16, 0.59, 34.37], [0.63, 1.37, 33.03], [2.8, 12.34, 33.03], [3.32, 1.38, 33.02], [1.17, 12.33, 33.04], [0.63, 13.13, 31.73], [2.77, 0.59, 31.67], [3.32, 13.13, 31.7], [1.14, 0.59, 31.7], [0.59, 1.36, 30.31], [2.79, 12.33, 30.33], [3.28, 1.37, 30.29], [1.16, 12.32, 30.37], [0.47, 13.26, 29.29], [2.66, 0.42, 29.02], [3.31, 13.08, 29.05], [1.11, 0.51, 29.1]], "relaxed_positions_A": [[2.17, 6.54, 7.5], [2.16, 4.15, 6.67], [0.0, 3.52, 8.02], [0.0, 0.8, 8.14], [0.0, 7.0, 10.66], [4.33, 4.35, 10.57], [2.16, 3.52, 11.85], [2.16, 0.87, 11.85], [2.16, 7.05, 14.35], [2.16, 4.39, 14.35], [0.0, 3.52, 15.6], [0.0, 0.87, 15.6], [4.33, 7.05, 18.09], [4.33, 4.39, 18.09], [2.16, 3.52, 19.34], [2.16, 0.87, 19.34], [2.16, 7.05, 21.84], [2.16, 4.39, 21.84], [0.0, 3.5, 23.07], [0.03, 0.86, 23.06], [3.91, 7.13, 25.5], [0.31, 4.51, 25.52], [2.51, 3.48, 26.56], [2.67, 0.95, 26.7], [2.17, 13.58, 7.5], [2.16, 11.2, 6.67], [0.0, 10.57, 8.02], [0.0, 7.85, 8.14], [0.0, 14.05, 10.66], [4.33, 11.4, 10.57], [2.16, 10.57, 11.85], [2.16, 7.92, 11.85], [2.16, 14.1, 14.35], [2.16, 11.44, 14.35], [0.0, 10.57, 15.6], [0.0, 7.92, 15.6], [4.33, 14.1, 18.09], [4.33, 11.44, 18.09], [2.16, 10.57, 19.34], [2.16, 7.92, 19.34], [2.16, 14.1, 21.84], [2.16, 11.44, 21.84], [4.32, 10.64, 23.13], [4.3, 7.98, 23.03], [0.5, 0.09, 25.55], [4.04, 11.55, 25.64], [1.81, 10.29, 26.5], [1.72, 7.75, 26.81], [0.53, 10.94, 43.59], [2.7, 7.47, 43.59], [3.36, 10.8, 43.77], [1.2, 7.61, 43.77], [0.64, 8.44, 42.51], [2.81, 9.97, 42.51], [3.33, 8.42, 42.48], [1.17, 9.99, 42.48], [0.64, 10.78, 41.1], [2.8, 7.63, 41.1], [3.33, 10.77, 41.12], [1.16, 7.64, 41.12], [0.64, 8.42, 39.78], [2.81, 9.99, 39.78], [3.33, 8.42, 39.78], [1.17, 9.99, 39.78], [0.64, 10.77, 38.44], [2.81, 7.64, 38.44], [3.33, 10.77, 38.44], [1.17, 7.64, 38.44], [0.64, 8.42, 37.09], [2.81, 9.99, 37.09], [3.33, 8.42, 37.09], [1.17, 9.99, 37.09], [0.64, 10.77, 35.75], [2.81, 7.64, 35.75], [3.33, 10.77, 35.75], [1.17, 7.64, 35.75], [0.64, 8.42, 34.4], [2.81, 9.99, 34.41], [3.33, 8.42, 34.4], [1.17, 9.99, 34.4], [0.65, 10.77, 33.06], [2.82, 7.63, 33.06], [3.34, 10.78, 33.08], [1.18, 7.63, 33.06], [0.67, 8.42, 31.72], [2.83, 9.98, 31.76], [3.36, 8.41, 31.74], [1.19, 9.98, 31.72], [0.67, 10.79, 30.35], [2.86, 7.64, 30.33], [3.36, 10.78, 30.42], [1.22, 7.64, 30.34], [0.67, 8.54, 29.1], [2.78, 9.84, 29.32], [3.47, 8.5, 29.13], [1.29, 10.01, 29.04], [0.53, 6.24, 43.59], [2.7, 2.77, 43.59], [3.36, 6.1, 43.77], [1.2, 2.92, 43.77], [0.64, 3.74, 42.51], [2.81, 5.27, 42.51], [3.33, 3.72, 42.48], [1.17, 5.29, 42.48], [0.64, 6.08, 41.1], [2.8, 2.93, 41.1], [3.33, 6.07, 41.12], [1.16, 2.94, 41.12], [0.64, 3.72, 39.78], [2.81, 5.29, 39.78], [3.33, 3.72, 39.78], [1.17, 5.29, 39.78], [0.64, 6.07, 38.44], [2.81, 2.94, 38.44], [3.33, 6.07, 38.44], [1.17, 2.94, 38.44], [0.64, 3.72, 37.09], [2.81, 5.29, 37.09], [3.33, 3.72, 37.09], [1.17, 5.29, 37.09], [0.64, 6.07, 35.75], [2.81, 2.94, 35.75], [3.33, 6.07, 35.75], [1.17, 2.94, 35.75], [0.64, 3.72, 34.4], [2.81, 5.29, 34.41], [3.33, 3.72, 34.4], [1.17, 5.29, 34.4], [0.65, 6.07, 33.06], [2.8, 2.94, 33.05], [3.33, 6.07, 33.06], [1.16, 2.94, 33.05], [0.63, 3.72, 31.73], [2.81, 5.29, 31.73], [3.32, 3.72, 31.69], [1.17, 5.29, 31.71], [0.67, 6.11, 30.32], [2.77, 2.89, 30.29], [3.35, 6.08, 30.35], [1.13, 2.93, 30.33], [0.5, 3.89, 29.25], [2.69, 5.16, 29.25], [3.32, 3.77, 28.99], [1.19, 5.24, 29.07], [0.53, 1.54, 43.59], [2.7, 12.17, 43.59], [3.36, 1.4, 43.77], [1.2, 12.31, 43.77], [0.64, 13.14, 42.51], [2.81, 0.57, 42.51], [3.33, 13.12, 42.48], [1.17, 0.59, 42.48], [0.64, 1.38, 41.1], [2.8, 12.33, 41.1], [3.33, 1.37, 41.12], [1.16, 12.34, 41.12], [0.64, 13.12, 39.78], [2.81, 0.59, 39.78], [3.33, 13.12, 39.78], [1.17, 0.59, 39.78], [0.64, 1.37, 38.44], [2.81, 12.34, 38.44], [3.33, 1.38, 38.44], [1.17, 12.34, 38.44], [0.64, 13.12, 37.09], [2.81, 0.59, 37.09], [3.33, 13.12, 37.09], [1.17, 0.59, 37.09], [0.64, 1.37, 35.75], [2.81, 12.34, 35.75], [3.33, 1.38, 35.75], [1.17, 12.34, 35.75], [0.64, 13.12, 34.4], [2.81, 0.59, 34.41], [3.33, 13.12, 34.4], [1.17, 0.59, 34.4], [0.63, 1.37, 33.06], [2.8, 12.34, 33.06], [3.32, 1.38, 33.05], [1.17, 12.33, 33.07], [0.63, 13.13, 31.75], [2.78, 0.59, 31.7], [3.32, 13.13, 31.74], [1.14, 0.6, 31.73], [0.59, 1.36, 30.33], [2.79, 12.33, 30.36], [3.28, 1.37, 30.31], [1.15, 12.32, 30.4], [0.47, 13.24, 29.29], [2.66, 0.41, 29.04], [3.31, 13.08, 29.08], [1.11, 0.5, 29.13]], "largest_force_eV_per_A": 0.037}, "run_times": ["structure search with the learned potential PET-MAD and D3 (192 atoms): 501 s on 16 vCPUs (AMD EPYC).", "r²SCAN+rVV10 potentials and edges of a bulk crystal in our DFT code, 2 runs (4 atoms): 3 to 6 s each on 16 vCPUs (AMD EPYC).", "HSE06 band edges of a bulk crystal in our DFT code, 2 runs (4 atoms): 4 to 26 s each on 16 vCPUs (AMD EPYC, Intel Xeon).", "r²SCAN+rVV10 relaxation of a slab in our DFT code, 3 runs (48 to 192 atoms): 43 to 788 s each on 16 vCPUs (AMD EPYC).", "r²SCAN+rVV10 single point of a slab in our DFT code, 3 runs (48 to 192 atoms): 61 to 224 s each on 16 vCPUs (AMD EPYC)."]}